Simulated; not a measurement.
{"formula": "Pt8In2Bi", "space_group": "P4/mmm", "property": "orbital make-up of the electronic states", "method": {"name": "r²SCAN, with Löwdin's projections of the states", "program": "our DFT code", "known_error": "In our tests on 61 crystals, our DFT code and VASP agreed within 0.05 eV on a centre and 1 point on a share nine times in ten, but another choice of orbitals often changes a share by 10 to 60% of itself, and typically moves a centre by 0.1 eV, or by 0.3 for an early metal's d and 0.7 for a metal's p."}, "notes": ["Our DFT code projects the states on free atoms' orbitals, made orthogonal by Löwdin's method, and our own script averages over energy, so counts and shares are approximate.", "A shell's centre is the mean energy of the middle 80% of its filled states, over all its element's atoms, and its marks are the means around their 10% and 90% points. Its count includes its share of the bonds, so a formally empty shell has one too.", "Energies are from the Fermi level, and states are counted down to −12 eV, or −17 for In 5s, In 5p, Bi 6s and Bi 6p. A shell may have gaps between its marks, so its centre is a mean and needn't be a level. Weight in a distant band can pull a mark far out, and the centre too.", "Densities of states are of both spins, and are converged to about 5%, except beside narrow peaks and in dips. Those at the Fermi level are averaged over about 0.1 eV, so beside a steep edge they take in its tail.", "The rest of the states lies in shells that aren't named, such as most elements' outer s, or in no orbital, as between the atoms. Most metals' empty p shells aren't projected on, so their neighbours' counts and shares take in part of that weight.", "These states are calculated without spin–orbit coupling, which would split Bi 6p, In 5p and Pt 5d."], "values": {"filled_shells": {"Pt 5d": {"electrons_per_atom": 9.0, "centre_eV": -3.1, "lower_mark_eV": -5.4, "upper_mark_eV": -1.0}, "In 5s": {"electrons_per_atom": 1.1, "centre_eV": -6.69, "lower_mark_eV": -9.1, "upper_mark_eV": -0.7}, "In 5p": {"electrons_per_atom": 2.1, "centre_eV": -4.77, "lower_mark_eV": -7.5, "upper_mark_eV": -1.6}, "Bi 6s": {"electrons_per_atom": 1.7, "centre_eV": -11.72, "lower_mark_eV": -12.6, "upper_mark_eV": -5.3}, "Bi 6p": {"electrons_per_atom": 3.2, "centre_eV": -4.11, "lower_mark_eV": -6.6, "upper_mark_eV": -0.8}}, "states_at_the_fermi_level_per_eV_per_atom": 0.46, "mean_states_per_eV_per_atom_in_ranges_from_the_fermi_level": {"−1.5 to 0 eV": 0.86, "−0.3 to 0 eV": 0.6, "0 to 0.3 eV": 0.33, "0 to 1.5 eV": 0.35}, "shares_at_the_fermi_level_percent": {"Pt 5d": 82, "Bi 6p": 5, "In 5p": 4, "In 5s": 4, "the rest": 6}, "states_at_the_fermi_level_per_eV_per_atom_of_its_element": {"Pt 5d": 0.52, "In 5s": 0.095, "In 5p": 0.098, "Bi 6s": 0.012, "Bi 6p": 0.23}}, "structure": {"cell": {"a": 4.018, "c": 11.892}, "sites": [["Pt", "2e", 0, 0.5, 0.5], ["Pt", "2g", 0, 0, 0.3322], ["Pt", "4i", 0, 0.5, 0.1641], ["In", "2h", 0.5, 0.5, 0.3315], ["Bi", "1a", 0, 0, 0]], "relaxed_in": "r²SCAN", "starting_structure": "a guess, made by putting other elements into another crystal's structure, and relaxing or resizing it with learned potentials"}, "ground_state": {"method": "r²SCAN", "program": "our DFT code", "energy_above_hull_meV_per_atom": 31, "magnetic_order": "none"}, "notes_on_the_results": {"notes": ["Within 1.5 eV of the Fermi level the density of states, per eV and atom and averaged over about 0.1 eV, is highest (1.55) at the lower end of that range. Within 1.5 eV of the Fermi level it is lowest (0.26) at +0.30 eV."]}, "run_times": {"this_property": ["Our DFT code, r²SCAN single point with density of states (11 atoms, 243 k-points, 1,536-point k-mesh for the density of states): 16 s on 16 vCPUs (AMD EPYC)."]}}